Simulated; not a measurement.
{"formula": "GdAcV2O8", "space_group": "I-4m2", "property": "band gap", "method": {"name": "HSE06, without phonons or spin–orbit coupling, but for the values that name the coupling", "program": "dft", "known_error": "In our tests on 35 oxides of early transition metals to which it gave over 4 eV, HSE06's gap was always wider than the measured one, mostly an edge of absorption, by 1.0 eV on average."}, "notes": ["The least direct gap is taken within one spin.", "That is with the moments along c, and is only an estimate, since a magnet's band edges may be other states in the two methods.", "Coordinates of k are in the reciprocal axes of the conventional cell.", "The remaining notes are on the crystal's structure and ground state.", "r²SCAN can choose the wrong magnetic order, or give one to a crystal that really has none."], "caution": "The crystal's structure or ground state is in some doubt; see the notes after the results.", "values": {"band_gap_eV": 4.47, "gap_type": "indirect", "valence_top_at": "zone-boundary point k = (0.5, 0, 0.5)", "conduction_bottom_at": "Γ", "least_direct_gap_eV": 4.57, "least_direct_gap_at": "Γ", "band_gap_with_spin_orbit_eV": 4.41}, "structure": {"cell": {"a": 7.44, "c": 6.522}, "sites": [["Gd", "2a", 0, 0, 0], ["Ac", "2c", 0, 0.5, 0.25], ["V", "2b", 0, 0, 0.5], ["V", "2d", 0, 0.5, 0.75], ["O", "8i", 0.172, 0, 0.6736], ["O", "8i", 0.3167, 0, 0.0902]], "relaxed_in": "r²SCAN", "starting_structure": "a guess, made by putting other elements into another crystal's structure, and relaxing or resizing it with learned potentials"}, "ground_state": {"method": "r²SCAN", "program": "dft", "energy_above_hull_meV_per_atom": 29, "band_gap_eV": 3.34, "band_gap_with_spin_orbit_eV": 3.28, "magnetic_order": "ferromagnetic", "kind_of_order_is_decided_in_this_method": false}, "notes_on_the_results": {"notes": ["Both edges belong to the majority spin.", "The gap with spin–orbit coupling is HSE06's, less the 0.06 eV that the coupling takes from the gap in r²SCAN on this structure.", "The remaining notes are on the crystal's structure and ground state.", "The magnetic order is undecided, since the lowest states are too close to rank with confidence."]}, "run_times": {"this_property": ["HSE06 single point with band energies (12 atoms, 3×3×3 k-mesh, bands at 4 k-points, spin-polarised): 43 s on 16 vCPUs (Intel Xeon)."]}}